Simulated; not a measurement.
{"formula": "Ag2InSe3", "space_group": "Cc", "property": "orbital make-up of the electronic states", "method": {"name": "r²SCAN+rVV10, with Löwdin's projections of the states", "program": "our DFT code", "known_error": "In our tests on 61 crystals, our DFT code and VASP agreed within 0.05 eV on a centre and 1 point on a share nine times in ten, but another choice of orbitals often changes a share by 10 to 60% of itself, and typically moves a centre by 0.1 eV, or by 0.3 for an early metal's d and 0.7 for a metal's p."}, "notes": ["Our DFT code projects the states on free atoms' orbitals, made orthogonal by Löwdin's method, and our own script averages over energy, so counts and shares are approximate.", "A shell's centre is the mean energy of the middle 80% of its filled states, over all its element's atoms, and its marks are the means around their 10% and 90% points. Its count includes its share of the bonds, so a formally empty shell has one too.", "Energies are from the Fermi level, and states are counted down to −12 eV, or −17 for In 5s, In 5p and Se 4p. A shell may have gaps between its marks, so its centre is a mean and needn't be a level. Weight in a distant band can pull a mark far out, and the centre too.", "Densities of states are of both spins, and are converged to about 5%, except beside narrow peaks and in dips. Those at the Fermi level are averaged over about 0.1 eV, so beside a steep edge they take in its tail.", "The rest of the states lies in shells that aren't named, such as most elements' outer s, or in no orbital, as between the atoms. Most metals' empty p shells aren't projected on, so their neighbours' counts and shares take in part of that weight.", "These states are calculated without spin–orbit coupling, which would split In 5p and Se 4p."], "values": {"filled_shells": {"Ag 4d": {"electrons_per_atom": 9.7, "centre_eV": -3.62, "lower_mark_eV": -4.6, "upper_mark_eV": -1.6}, "In 5s": {"electrons_per_atom": 1.0, "centre_eV": -6.16, "lower_mark_eV": -12.8, "upper_mark_eV": -2.9}, "In 5p": {"electrons_per_atom": 1.6, "centre_eV": null, "lower_mark_eV": null, "upper_mark_eV": -1.4}, "Se 4p": {"electrons_per_atom": 4.7, "centre_eV": -2.68, "lower_mark_eV": -5.0, "upper_mark_eV": -0.5}}, "states_at_the_fermi_level_per_eV_per_atom": 0.52, "mean_states_per_eV_per_atom_in_ranges_from_the_fermi_level": {"−1.5 to 0 eV": 0.76, "−0.3 to 0 eV": 0.56, "0 to 0.3 eV": 0.45, "0 to 1.5 eV": 0.11}, "shares_at_the_fermi_level_percent": {"Se 4p": 71, "Ag 4d": 24, "In 5p": 1, "the rest": 3}, "states_at_the_fermi_level_per_eV_per_atom_of_its_element": {"Ag 4d": 0.38, "In 5s": 0.01, "In 5p": 0.041, "Se 4p": 0.74}}, "structure": {"cell": {"a": 7.326, "b": 12.797, "c": 7.252, "beta": 108.99}, "sites": [["Ag", "4a", 0, 0.0824, 0], ["Ag", "4a", 0.0129, 0.253, 0.5017], ["In", "4a", 0.0202, 0.4141, 0.0127], ["Se", "4a", 0.3919, 0.414, 0.1263], ["Se", "4a", 0.3856, 0.2512, 0.6268], ["Se", "4a", 0.3829, 0.0812, 0.1308]], "relaxed_in": "r²SCAN+rVV10", "starting_structure": "a guess, made by putting other elements into a known structure and scaling its cell"}, "ground_state": {"method": "r²SCAN+rVV10", "program": "our DFT code", "energy_above_hull_meV_per_atom": 72, "magnetic_order": "none"}, "notes_on_the_results": {"notes": ["Part of In 5p lies far down, among the s bands, which pull its lower mark down to −12.8 eV, and can pull its centre too, which comes out at −5.32 eV, so neither is given as a value.", "Within 1.5 eV of the Fermi level the density of states, per eV and atom and averaged over about 0.1 eV, is highest (0.89) at −1.10 eV. Unaveraged, it is under 0.002, as in a gap or a very light band, from about +0.58 to +1.23 eV."]}, "run_times": {"this_property": ["Our DFT code, r²SCAN+rVV10 single point with density of states (12 atoms, 180 k-points, 1,210-point k-mesh for the density of states): 2.3 min on 16 vCPUs (AMD EPYC)."]}}